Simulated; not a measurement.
{"material": "amorphous Si₆₃Al₃₂Ti₅ oxynitride with 9% N", "family": "silicate, aluminate and oxynitride glasses", "design": {"Al": 32, "Mg": 0, "Sr": 0, "La": 0, "Y": 0, "Sc": 0, "Ta": 0, "Ti": 5, "nitrogen": 9}, "nominal_atomic_percent": {"Si": 22.82, "Al": 11.59, "Ti": 1.81, "O": 58.04, "N": 5.74}, "method": "One small cell of this glass, which a learned potential quenched from the melt. r²SCAN in the DFT code relaxed the atoms without spin, in a cell whose volume the potential had set, and HSE06 was run on the result. A gap lies between a cell's highest filled and lowest empty levels at Γ, so tail and defect states count. The formation energy is from the elements' crystals and O₂ and N₂ molecules, with no correction. The quench is many orders of magnitude faster than any real melt's, and the glass has no hydrogen or pores, so a deposited film may be denser or lighter. This composition may crystallise, unmix or lose nitrogen when it is really melted.", "check_against_measurements": "None of these values has been checked against measurements.", "atoms_in_the_cell": {"Al": 10, "N": 4, "O": 47, "Si": 18, "Ti": 1}, "shows_crystalline_order": false, "formation_energy_ev_per_atom": -2.792, "r2scan_gap_ev": 3.441, "hse06_gap_ev": 4.66, "relaxation": {"converged": true, "steps": 6, "energy_change_ev": -0.108, "largest_force_left_ev_per_angstrom": 0.057}, "structure_from_the_learned_potential": {"cubic_cell_side_angstrom": 10.335, "positions_angstrom": {"Al": [[8.603, 3.677, 5.681], [9.733, 9.332, 9.696], [5.803, 5.455, 2.864], [4.268, 0.115, 9.884], [3.029, 2.123, 2.705], [8.445, 1.411, 3.598], [5.955, 9.896, 7.172], [6.053, 2.42, 1.785], [8.366, 4.455, 2.901], [0.685, 6.054, 5.518]], "N": [[2.934, 3.746, 8.07], [5.628, 0.884, 5.896], [2.572, 6.642, 8.218], [3.496, 1.667, 9.28]], "O": [[0.68, 2.23, 8.891], [3.994, 0.766, 3.605], [6.902, 3.446, 5.747], [0.373, 5.612, 9.777], [0.396, 0.051, 0.205], [1.1, 7.286, 4.397], [4.853, 8.255, 7.101], [9.014, 3.597, 9.697], [4.454, 5.294, 3.91], [0.532, 9.137, 2.491], [5.146, 4.162, 9.873], [6.894, 6.567, 6.175], [1.451, 9.965, 4.748], [6.788, 1.539, 0.5], [6.76, 4.012, 2.226], [1.749, 1.156, 2.141], [9.424, 3.123, 7.052], [6.016, 6.712, 8.746], [4.303, 3.209, 5.504], [0.271, 8.069, 9.022], [7.419, 5.947, 3.648], [3.521, 9.037, 9.242], [5.553, 9.356, 3.677], [9.234, 5.404, 5.212], [5.9, 0.083, 8.902], [5.548, 2.761, 7.826], [1.898, 1.199, 6.933], [5.556, 6.37, 1.413], [6.61, 1.462, 3.308], [8.77, 8.018, 5.066], [0.255, 6.189, 7.166], [4.582, 5.625, 6.865], [8.516, 0.336, 4.918], [8.008, 5.834, 10.285], [2.342, 8.95, 6.869], [8.818, 3.119, 3.995], [9.407, 0.999, 2.271], [9.563, 4.78, 1.732], [7.539, 9.272, 6.969], [4.38, 2.649, 1.802], [8.411, 1.31, 8.692], [10.136, 9.753, 6.754], [2.351, 5.123, 5.729], [2.465, 3.441, 3.7], [4.48, 9.969, 1.221], [3.024, 8.592, 3.118], [8.073, 9.522, 10.058]], "Si": [[5.568, 0.565, 4.253], [9.467, 2.567, 8.552], [7.322, 0.567, 9.689], [5.673, 6.759, 7.193], [4.366, 3.108, 8.893], [3.264, 8.212, 7.938], [8.042, 6.59, 5.048], [8.732, 9.458, 5.924], [0.444, 0.313, 1.785], [3.45, 4.275, 4.626], [0.823, 6.642, 8.587], [1.488, 8.686, 3.713], [2.17, 2.148, 8.279], [5.633, 2.6, 6.23], [1.352, 10.114, 6.351], [9.38, 4.972, 0.136], [4.191, 9.607, 2.732], [3.056, 5.251, 7.315]], "Ti": [[6.186, 5.684, 10.24]]}}, "structure_relaxed_by_dft": {"cubic_cell_side_angstrom": 10.335, "positions_angstrom": {"Al": [[8.599, 3.657, 5.673], [9.718, 9.28, 9.766], [5.796, 5.433, 2.838], [4.26, 0.112, 9.894], [3.018, 2.158, 2.698], [8.442, 1.396, 3.568], [5.95, 9.901, 7.162], [6.029, 2.43, 1.764], [8.377, 4.427, 2.859], [0.694, 6.086, 5.54]], "N": [[2.94, 3.736, 8.073], [5.648, 0.894, 5.89], [2.566, 6.635, 8.221], [3.501, 1.685, 9.324]], "O": [[0.677, 2.246, 8.92], [4.01, 0.795, 3.586], [6.895, 3.464, 5.763], [0.387, 5.57, 9.774], [0.415, 0.012, 0.208], [1.108, 7.319, 4.426], [4.839, 8.238, 7.101], [8.972, 3.604, 9.67], [4.473, 5.287, 3.917], [0.503, 9.169, 2.527], [5.16, 4.193, 9.865], [6.879, 6.563, 6.142], [1.459, 10.001, 4.755], [6.757, 1.55, 0.47], [6.77, 4.015, 2.182], [1.768, 1.162, 2.115], [9.44, 3.105, 7.035], [6.076, 6.741, 8.744], [4.295, 3.206, 5.511], [0.246, 8.041, 9.035], [7.435, 5.919, 3.631], [3.491, 9.061, 9.217], [5.548, 9.362, 3.676], [9.249, 5.398, 5.215], [5.896, 0.087, 8.882], [5.536, 2.753, 7.843], [1.908, 1.172, 6.985], [5.567, 6.373, 1.4], [6.604, 1.475, 3.286], [8.77, 8.003, 5.047], [0.243, 6.175, 7.183], [4.602, 5.599, 6.91], [8.509, 0.313, 4.885], [8.032, 5.842, 0.017], [2.315, 8.924, 6.864], [8.805, 3.11, 3.988], [9.405, 1.039, 2.226], [9.607, 4.709, 1.716], [7.52, 9.251, 6.935], [4.372, 2.714, 1.823], [8.417, 1.302, 8.686], [10.127, 9.743, 6.729], [2.368, 5.134, 5.743], [2.444, 3.462, 3.711], [4.486, 9.977, 1.226], [3.012, 8.618, 3.119], [8.058, 9.526, 10.078]], "Si": [[5.567, 0.579, 4.241], [9.463, 2.561, 8.549], [7.324, 0.569, 9.679], [5.686, 6.756, 7.206], [4.367, 3.126, 8.919], [3.251, 8.202, 7.936], [8.048, 6.569, 5.027], [8.731, 9.444, 5.901], [0.448, 0.328, 1.782], [3.449, 4.275, 4.627], [0.82, 6.622, 8.61], [1.487, 8.72, 3.721], [2.17, 2.148, 8.315], [5.624, 2.61, 6.247], [1.351, 10.115, 6.359], [9.387, 4.948, 0.137], [4.187, 9.629, 2.735], [3.064, 5.242, 7.335]], "Ti": [[6.217, 5.688, 10.237]]}}, "run_times": ["a learned potential's quench at 7 K/ps in LAMMPS, 4 melts to a run, 4 runs (398 to 403 atoms): 2,963 to 4,656 s each on 4 vCPUs (AMD EPYC, Intel Xeon).", "a learned potential's quench of 6 small cells in LAMMPS (80 atoms): 249 s on 4 vCPUs (AMD EPYC).", "r²SCAN relaxation, 6 runs (80 atoms): 25 to 101 s each on 16 vCPUs (AMD EPYC, Intel Xeon).", "r²SCAN single point, 6 runs (80 atoms): 6 to 15 s each on 16 vCPUs (AMD EPYC, Intel Xeon).", "HSE06 single point, 6 runs (80 atoms): 14 to 52 s each on 16 vCPUs (AMD EPYC, Intel Xeon)."]}